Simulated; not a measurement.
{"formula": "Pt4B", "space_group": "R-3m", "property": "Bader charges", "method": {"name": "r²SCAN, with Bader's analysis of the density", "program": "our DFT code", "known_error": "In our tests on over 100 crystals, our DFT code's and VASP's mean charges of an element differed by 0.01 e in the median, and by about 0.3 e at most, in perchlorates, where our DFT code's match a calculation with all the electrons."}, "notes": ["Sites are numbered by element in the order of the structure's list, and are given only where an element's atoms differ by 0.05 e or more.", "A Bader charge is not an oxidation state: in a salt it's usually smaller, and in an alloy it also counts how the atoms share the space.", "Our own script averages the atoms' charges, and gives any maximum of the density on a bond between two like atoms of a non-metal or metalloid to those atoms.", "Electrons between the atoms, as in an electride, count as an atom's unless the density has a maximum there.", "The values leave out spin–orbit coupling."], "values": {"mean_charges_e": {"Pt": -0.14, "B": 0.55}, "charges_of_unlike_sites_e": {"Pt1": -0.08, "Pt2": -0.16}, "mean_basin_volumes_Å3": {"Pt": 16.3, "B": 5.6}}, "structure": {"cell": {"a": 5.558, "c": 15.843}, "sites": [["Pt", "6c", 0, 0, 0.0873], ["Pt", "18h", 0.1663, 0.8337, 0.2427], ["B", "6c", 0, 0, 0.3344]], "relaxed_in": "r²SCAN", "starting_structure": "a guess, made by putting other elements into another crystal's structure, and relaxing or resizing it with learned potentials"}, "ground_state": {"method": "r²SCAN", "program": "our DFT code", "energy_above_hull_meV_per_atom": 25, "magnetic_order": "none"}, "notes_on_the_results": {"notes": ["The remaining notes are on the crystal's structure and ground state.", "Another structure of this formula, one from our own calculations in space group Pmma, lies 8 meV per atom below the crystal."]}, "run_times": {"this_property": ["Our DFT code, r²SCAN single point with Bader charges (10 atoms, 9×9×9 k-mesh): 36 s on 4 vCPUs (AMD EPYC)."]}}